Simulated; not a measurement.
{"material": "I4/mmm Sm₂O₂Te(101) on I4₁/amd YPO₄(100)", "family": "junctions of semiconductors and insulators", "design": {"substrate": "YPO4", "film": "Sm2O2Te", "fit": 1}, "method": "One abrupt interface between two stoichiometric slabs in vacuum, at 0 K, with the film strained to the substrate. Indices are on the axes of each space group's standard setting. Each crystal was relaxed beforehand in r²SCAN+rVV10 in VASP. The learned potential PET-MAD ranked its faces and endings, and with D3 chose the arrangement, and but for magnetic metals and some other magnets set the film's thinning and inner displacements and each slab's far face, which DFT holds as they are. r²SCAN+rVV10 in our DFT code (PAW, 480 eV, dipole correction) relaxed up to 6 Å on each side of the interface, and the same atoms of each slab alone, for up to three pairs of endings. The values are those of the pair with the highest work of separation less the cost of its two cuts, which is the potential's less what the bare slabs gain in DFT. Band edges are those of the unstrained bulk crystals in HSE06, plus any spin–orbit shift from r²SCAN in VASP, lined up by the atoms' potentials in each slab's middle, and followed to the interface along any field there.", "check_against_measurements": {"summary": "The valence offsets were compared with published measurements on 103 pairs, whatever face was measured, and the conduction offsets on 40, many of them derived from measured gaps. They were 0.91 and 0.93 eV off (root mean square). Half of the valence offsets were within 0.38 eV, but 19 missed by over 1 eV, and the worst by 3.9 eV. Sorted afterwards, those with a face that is said to be made neutral by a partly filled plane, or with a warning of a field, did no better than predicting no change, and those with a gap of over 6 eV were about 1.2 eV off. The work and the dipole are unchecked. About a fifth of the library was added after this comparison: most of its magnets, ordered alloys and semimetals, every crystal of over 24 atoms, and those with Pr, Nd or a noble gas.", "properties": {"valence offset": {"bar": "missed, with a mean error in a change of 0.92 eV, against a bar of 0.35 and 1.76 for predicting no change", "least_change_taken_as_resolved": "0.95 eV"}, "conduction offset": {"bar": "missed, with a mean error in a change of 0.70 eV, against a bar of 0.35 and 1.42 for predicting no change", "least_change_taken_as_resolved": "0.95 eV"}}}, "known_limit": "Where our DFT code holds a lanthanide's 4f shell in the core, it uses pslibrary's PAW files with an added f projector. That projector was set by agreement with VASP, so a repeat in VASP isn't wholly independent.", "warnings": ["The 4f electrons of Sm are held in the core, as for a trivalent atom, by pslibrary's PAW files with an added f projector that was set by agreement with VASP.", "Nothing tests how far the two crystals would react in time, or whether this interface could be grown. Other faces, endings or oxygen contents can give very different values."], "caution": "Some of these results are doubtful; see the notes after them.", "substrate": {"formula": "YPO4", "space_group": "I4_1/amd", "lattice_lengths_A": [6.861, 6.861, 6.022], "face": "(100)", "cells_in_the_ending": 1, "outer_planes_before_relaxing": "O₂, Y₂P₂O₄ at 1.2 Å, O₂ at 2.4 Å", "on_the_relaxed_bare_face": "each element's outermost atom lies at a depth of 0.0 Å for O, 1.1 Å for P and 1.2 Å for Y", "hse06_gap_eV": 7.87, "r2scan_rvv10_gap_without_spin_orbit_coupling_eV": 6.61, "spin_orbit_coupling_included": true, "bare_ionisation_energy_eV": 8.81, "bare_electron_affinity_eV": 0.94}, "film": {"formula": "Sm2O2Te", "space_group": "I4/mmm", "lattice_lengths_A": [3.991, 3.991, 12.676], "face": "(101)", "cells_in_the_ending": 1, "outer_planes_before_relaxing": "Sm, O at 0.3 Å, Te at 1.3 Å, O at 2.2 Å", "on_the_relaxed_bare_face": "each element's outermost atom lies at a depth of 0.0 Å for Sm, 0.1 Å for O and 1.0 Å for Te", "note": "The lattice lengths are the unstrained crystal's, and the bare levels the strained film's.", "hse06_gap_eV": 2.03, "r2scan_rvv10_gap_without_spin_orbit_coupling_eV": 1.81, "spin_orbit_coupling_included": true, "bare_ionisation_energy_eV": 3.51, "bare_electron_affinity_eV": 1.48}, "fit": "3 cells of Sm₂O₂Te(101) on 2 of YPO₄(100), with [13-1] along [01-1], in 82.6 Å² and 219 atoms; the film is strained by +3.3% and +0.6% in the plane and +1.3% along its normal", "values": {"valence_offset_eV": 3.94, "conduction_offset_eV": -1.9, "work_of_separation_J_per_m2": 0.74, "shortest_distance_across_A": 2.19, "interface_dipole_eV": -1.36, "alignment": "straddling (type I), with the lower conduction edge in Sm₂O₂Te and the higher valence edge in Sm₂O₂Te"}, "standard_errors": {}, "definitions": {"valence_offset_eV": "The film's valence edge less the substrate's.", "conduction_offset_eV": "The film's conduction edge less the substrate's.", "work_of_separation_J_per_m2": "The energy to part the interface into two relaxed slabs, with the film still strained.", "shortest_distance_across_A": "The shortest distance between an atom of the substrate and one of the film.", "interface_dipole_eV": "How far joining raises the film's levels against the substrate's, from where a common vacuum level puts them."}, "search": ["the learned potential PET-MAD, with D3's dispersion, relaxed 32 placings, and has a work of separation of 0.81 J/m² for this one", "YPO₄ ends, before relaxing and in one cell of its face, in O₂, Y₂P₂O₄ at 1.2 Å, O₂ at 2.4 Å", "Sm₂O₂Te ends, before relaxing and in one cell of its face, in Sm, O at 0.3 Å, Te at 1.3 Å, O at 2.2 Å", "the potential has no spin, and was given Y in place of Sm"], "other_endings": [], "bonding": "shortest distance across 2.19 Å (O–Y, the film's atom first); contacts within 1.17 times their covalent radii and 0.7 Å of both atoms' shortest: O–Y 1.2 per nm² at 2.19 Å, Sm–O 6.1 per nm² at 2.42–2.99 Å, Te–Y 1.2 per nm² at 3.58 Å, Sm–Y 1.2 per nm² at 3.85 Å", "structure": {"cell_A": [[6.022, 6.861, 0.0], [-6.022, 6.861, 0.0], [0.0, 0.0, 51.84]], "symbols": "O O Y Y P P O O O O O O O O Y Y P P O O O O O O O O Y Y P P O O O O O O O O Y Y P P O O O O O O O O Y Y P P O O O O O O O O Y Y P P O O O O O O O O Y Y P P O O O O O O O O Y Y P P O O O O O O O O Y Y P P O O O O O O O O Y Y P P O O O O O O O O Y Y P P O O O O O O O O Y Y P P O O O O O O Sm O Te O Sm Sm O Te O Sm Sm O Te O Sm Sm O Te O Sm Sm O Te O Sm Sm O Te O Sm Sm O Te O Sm Sm O Te O Sm Sm O Te O Sm Sm O Te O Sm Sm O Te O Sm Sm O Te O Sm Sm O Te O Sm Sm O Te O Sm Sm O Te O Sm", "substrate_atoms": 144, "positions_from_the_learned_potential_A": [[-0.99, 10.29, 6.82], [-0.52, 6.86, 6.82], [-4.61, 6.86, 8.06], [-2.92, 10.29, 8.06], [0.02, 3.43, 7.94], [-1.52, 6.86, 7.94], [1.02, 2.24, 7.93], [-2.53, 8.05, 7.93], [1.02, 4.62, 7.93], [3.49, 5.67, 7.93], [-0.63, 6.86, 9.23], [-0.87, 10.29, 9.23], [-3.99, 6.86, 10.25], [2.48, 3.43, 10.25], [-1.49, 10.29, 11.44], [6.0, 6.86, 11.44], [-3.02, 6.86, 11.45], [1.51, 3.43, 11.45], [3.96, 5.66, 11.45], [0.56, 4.64, 11.45], [-2.07, 8.07, 11.45], [0.56, 2.23, 11.45], [2.46, 3.43, 12.66], [-3.97, 6.86, 12.66], [-0.96, 10.29, 13.68], [-0.55, 6.86, 13.68], [1.51, 6.86, 14.89], [3.01, 3.43, 14.89], [0.0, 3.43, 14.89], [-1.51, 6.86, 14.89], [0.96, 2.23, 14.89], [-2.46, 8.06, 14.89], [0.96, 4.63, 14.89], [3.56, 5.66, 14.89], [-0.55, 6.86, 16.09], [-0.96, 10.29, 16.09], [-3.97, 6.86, 17.11], [2.46, 3.43, 17.11], [-1.51, 10.29, 18.32], [6.02, 6.86, 18.32], [-3.01, 6.86, 18.32], [1.51, 3.43, 18.32], [3.97, 5.66, 18.32], [0.55, 4.63, 18.32], [-2.05, 8.06, 18.32], [0.55, 2.23, 18.32], [2.46, 3.43, 19.52], [-3.97, 6.86, 19.52], [-0.96, 10.29, 20.54], [-0.55, 6.86, 20.54], [1.5, 6.86, 21.75], [3.01, 3.43, 21.68], [-0.01, 3.42, 21.75], [-1.48, 6.86, 21.77], [0.95, 2.22, 21.76], [-2.44, 8.07, 21.77], [0.94, 4.63, 21.77], [3.57, 5.66, 21.77], [-0.53, 6.86, 22.98], [-0.93, 10.31, 22.96], [-3.92, 6.82, 23.88], [2.44, 3.43, 23.91], [-1.57, 10.25, 25.07], [-5.93, 6.88, 25.07], [-2.95, 6.86, 25.07], [1.48, 3.44, 25.11], [4.07, 5.65, 25.19], [0.48, 4.61, 25.17], [-1.99, 8.06, 25.07], [0.55, 2.21, 25.12], [2.43, 3.55, 26.3], [-3.86, 6.86, 26.29], [-0.99, 3.43, 6.82], [5.51, 6.86, 6.82], [1.41, 6.86, 8.06], [-2.92, 3.43, 8.06], [0.02, 10.29, 7.94], [4.5, 6.86, 7.94], [1.02, 9.11, 7.93], [3.49, 8.05, 7.93], [1.02, 11.48, 7.93], [-2.53, 5.67, 7.93], [5.39, 6.86, 9.23], [-0.87, 3.43, 9.23], [2.03, 6.86, 10.25], [2.48, 10.29, 10.25], [-1.49, 3.43, 11.44], [-0.02, 6.86, 11.44], [3.0, 6.86, 11.45], [1.51, 10.29, 11.45], [-2.06, 5.66, 11.45], [0.56, 11.5, 11.45], [3.96, 8.07, 11.45], [0.56, 9.09, 11.45], [2.46, 10.29, 12.66], [2.05, 6.86, 12.66], [-0.96, 3.43, 13.68], [5.47, 6.86, 13.68], [-4.52, 6.86, 14.89], [3.01, 10.29, 14.89], [-0.0, 10.29, 14.89], [4.52, 6.86, 14.89], [0.96, 9.09, 14.89], [3.56, 8.06, 14.89], [0.96, 11.5, 14.89], [-2.46, 5.66, 14.89], [5.47, 6.86, 16.09], [-0.96, 3.43, 16.09], [2.05, 6.86, 17.11], [2.46, 10.29, 17.11], [-1.51, 3.43, 18.32], [-0.0, 6.86, 18.32], [3.01, 6.86, 18.32], [1.51, 10.29, 18.32], [-2.05, 5.66, 18.32], [0.55, 11.5, 18.32], [3.97, 8.06, 18.32], [0.55, 9.09, 18.32], [2.46, 10.29, 19.52], [2.05, 6.86, 19.52], [-0.96, 3.43, 20.54], [5.47, 6.86, 20.54], [-4.5, 6.87, 21.67], [3.0, 10.3, 21.72], [0.01, 10.3, 21.73], [4.52, 6.86, 21.74], [0.96, 9.09, 21.75], [3.56, 8.07, 21.77], [0.96, 11.5, 21.75], [-2.45, 5.66, 21.76], [5.49, 6.87, 22.95], [-0.99, 3.4, 22.96], [2.11, 6.88, 24.01], [2.34, 10.33, 24.07], [-1.53, 3.36, 25.15], [0.03, 6.86, 25.43], [3.05, 6.82, 25.21], [1.5, 10.34, 25.37], [-2.0, 5.64, 25.19], [0.45, 11.5, 25.51], [4.03, 8.03, 25.29], [0.55, 9.13, 25.45], [2.56, 10.49, 26.47], [2.09, 6.73, 26.39], [-0.49, 2.07, 45.02], [-4.51, 8.0, 44.96], [-0.49, 11.34, 44.12], [-0.49, 1.37, 43.05], [-4.51, 7.23, 42.84], [1.51, 9.99, 41.65], [1.51, 2.05, 41.31], [-0.49, 12.61, 40.45], [1.51, 9.49, 39.51], [-4.51, 8.54, 39.11], [1.51, 11.06, 37.96], [-0.49, 10.11, 37.56], [5.53, 6.99, 36.6], [1.51, 10.72, 35.65], [-0.49, 9.78, 35.25], [-4.51, 5.44, 34.11], [-0.49, 11.35, 33.7], [-0.49, 1.37, 32.74], [1.57, 11.93, 31.92], [-0.51, 10.8, 31.61], [-4.52, 6.76, 30.47], [-0.5, 12.58, 30.34], [-0.61, 2.89, 28.78], [-4.67, 5.97, 28.48], [-0.46, 11.74, 28.39], [-2.5, 8.94, 45.02], [-0.49, 8.0, 44.96], [-2.5, 4.48, 44.12], [-2.5, 8.23, 43.05], [-0.49, 7.23, 42.84], [-0.49, 3.13, 41.65], [-0.49, 8.91, 41.31], [-2.5, 5.75, 40.45], [-0.49, 2.63, 39.51], [-0.49, 8.54, 39.11], [-0.49, 4.2, 37.96], [-2.5, 3.25, 37.56], [-2.5, 6.99, 36.6], [-0.49, 3.86, 35.65], [-2.5, 2.92, 35.25], [-0.49, 5.44, 34.11], [-2.5, 4.49, 33.7], [-2.5, 8.23, 32.74], [-0.49, 5.12, 31.89], [-2.48, 4.08, 31.47], [-0.47, 6.81, 30.33], [-2.44, 5.82, 30.04], [-2.43, 9.39, 29.18], [-0.44, 6.23, 27.63], [-2.63, 5.4, 27.91], [1.52, 8.94, 45.02], [3.52, 8.0, 44.96], [1.51, 4.48, 44.12], [1.51, 8.23, 43.05], [3.52, 7.23, 42.84], [-2.5, 9.99, 41.65], [3.52, 8.91, 41.31], [1.52, 5.75, 40.45], [-2.5, 9.49, 39.51], [3.52, 8.54, 39.11], [3.52, 4.2, 37.96], [1.51, 3.25, 37.56], [1.52, 6.99, 36.6], [-2.5, 10.72, 35.65], [1.51, 2.92, 35.25], [3.52, 5.44, 34.11], [1.51, 4.49, 33.7], [1.52, 8.23, 32.74], [3.46, 5.05, 31.92], [1.49, 4.06, 31.51], [3.52, 6.73, 30.39], [1.47, 5.76, 30.05], [1.39, 9.38, 29.36], [3.68, 5.89, 28.39], [1.64, 5.11, 27.98]], "relaxed_positions_A": [[-0.99, 10.29, 6.82], [-0.52, 6.86, 6.82], [-4.61, 6.86, 8.06], [-2.92, 10.29, 8.06], [0.02, 3.43, 7.94], [-1.52, 6.86, 7.94], [1.02, 2.24, 7.93], [-2.53, 8.05, 7.93], [1.02, 4.62, 7.93], [3.49, 5.67, 7.93], [-0.63, 6.86, 9.23], [-0.87, 10.29, 9.23], [-3.99, 6.86, 10.25], [2.48, 3.43, 10.25], [-1.49, 10.29, 11.44], [6.0, 6.86, 11.44], [-3.02, 6.86, 11.45], [1.51, 3.43, 11.45], [3.96, 5.66, 11.45], [0.56, 4.64, 11.45], [-2.07, 8.07, 11.45], [0.56, 2.23, 11.45], [2.46, 3.43, 12.66], [-3.97, 6.86, 12.66], [-0.96, 10.29, 13.68], [-0.55, 6.86, 13.68], [1.51, 6.86, 14.89], [3.01, 3.43, 14.89], [0.0, 3.43, 14.89], [-1.51, 6.86, 14.89], [0.96, 2.23, 14.89], [-2.46, 8.06, 14.89], [0.96, 4.63, 14.89], [3.56, 5.66, 14.89], [-0.55, 6.86, 16.09], [-0.96, 10.29, 16.09], [-3.97, 6.86, 17.11], [2.46, 3.43, 17.11], [-1.51, 10.29, 18.32], [6.02, 6.86, 18.32], [-3.01, 6.86, 18.32], [1.51, 3.43, 18.32], [3.97, 5.66, 18.32], [0.55, 4.63, 18.32], [-2.05, 8.06, 18.32], [0.55, 2.23, 18.32], [2.46, 3.43, 19.52], [-3.97, 6.86, 19.52], [-0.96, 10.29, 20.54], [-0.55, 6.86, 20.54], [1.5, 6.85, 21.79], [3.01, 3.43, 21.71], [-0.01, 3.43, 21.75], [-1.48, 6.86, 21.77], [0.95, 2.22, 21.75], [-2.45, 8.07, 21.75], [0.95, 4.63, 21.75], [3.57, 5.65, 21.76], [-0.53, 6.87, 22.97], [-0.94, 10.3, 22.96], [-3.95, 6.85, 23.89], [2.46, 3.46, 23.9], [-1.55, 10.26, 25.09], [-5.92, 6.91, 25.15], [-2.96, 6.86, 25.08], [1.51, 3.45, 25.12], [4.09, 5.66, 25.26], [0.51, 4.62, 25.17], [-2.0, 8.07, 25.08], [0.58, 2.22, 25.1], [2.46, 3.53, 26.31], [-3.86, 6.84, 26.3], [-0.99, 3.43, 6.82], [5.51, 6.86, 6.82], [1.41, 6.86, 8.06], [-2.92, 3.43, 8.06], [0.02, 10.29, 7.94], [4.5, 6.86, 7.94], [1.02, 9.11, 7.93], [3.49, 8.05, 7.93], [1.02, 11.48, 7.93], [-2.53, 5.67, 7.93], [5.39, 6.86, 9.23], [-0.87, 3.43, 9.23], [2.03, 6.86, 10.25], [2.48, 10.29, 10.25], [-1.49, 3.43, 11.44], [-0.02, 6.86, 11.44], [3.0, 6.86, 11.45], [1.51, 10.29, 11.45], [-2.06, 5.66, 11.45], [0.56, 11.5, 11.45], [3.96, 8.07, 11.45], [0.56, 9.09, 11.45], [2.46, 10.29, 12.66], [2.05, 6.86, 12.66], [-0.96, 3.43, 13.68], [5.47, 6.86, 13.68], [-4.52, 6.86, 14.89], [3.01, 10.29, 14.89], [0.0, 10.29, 14.89], [4.52, 6.86, 14.89], [0.96, 9.09, 14.89], [3.56, 8.06, 14.89], [0.96, 11.5, 14.89], [-2.46, 5.66, 14.89], [5.47, 6.86, 16.09], [-0.96, 3.43, 16.09], [2.05, 6.86, 17.11], [2.46, 10.29, 17.11], [-1.51, 3.43, 18.32], [0.0, 6.86, 18.32], [3.01, 6.86, 18.32], [1.51, 10.29, 18.32], [-2.05, 5.66, 18.32], [0.55, 11.5, 18.32], [3.97, 8.06, 18.32], [0.55, 9.09, 18.32], [2.46, 10.29, 19.52], [2.05, 6.86, 19.52], [-0.96, 3.43, 20.54], [5.47, 6.86, 20.54], [-4.5, 6.87, 21.71], [3.01, 10.3, 21.77], [0.01, 10.29, 21.74], [4.52, 6.86, 21.76], [0.97, 9.09, 21.74], [3.57, 8.07, 21.77], [0.96, 11.5, 21.74], [-2.45, 5.66, 21.75], [5.49, 6.85, 22.96], [-0.97, 3.41, 22.96], [2.14, 6.84, 24.0], [2.36, 10.31, 24.04], [-1.51, 3.38, 25.2], [0.02, 6.87, 25.46], [3.07, 6.83, 25.22], [1.5, 10.34, 25.33], [-2.01, 5.64, 25.11], [0.46, 11.51, 25.42], [4.03, 8.05, 25.25], [0.54, 9.14, 25.41], [2.54, 10.48, 26.44], [2.11, 6.78, 26.4], [-0.53, 2.09, 45.35], [-4.54, 8.01, 45.3], [-0.53, 11.35, 44.46], [-0.53, 1.38, 43.38], [-4.54, 7.24, 43.17], [1.48, 10.0, 41.98], [1.48, 2.06, 41.64], [-0.52, 12.62, 40.79], [1.48, 9.5, 39.84], [-4.54, 8.55, 39.44], [1.48, 11.07, 38.29], [-0.53, 10.12, 37.89], [5.5, 7.0, 36.93], [1.48, 10.74, 35.98], [-0.53, 9.79, 35.59], [-4.54, 5.45, 34.44], [-0.53, 11.36, 34.04], [-0.52, 1.38, 33.08], [1.53, 11.93, 32.17], [-0.53, 10.77, 31.84], [-4.53, 6.8, 30.65], [-0.54, 12.58, 30.49], [-0.68, 2.8, 28.64], [-4.7, 6.03, 28.58], [-0.5, 11.72, 28.49], [-2.53, 8.95, 45.35], [-0.53, 8.01, 45.3], [-2.54, 4.49, 44.46], [-2.54, 8.24, 43.38], [-0.53, 7.24, 43.17], [-0.53, 3.14, 41.98], [-0.53, 8.92, 41.64], [-2.53, 5.76, 40.79], [-0.53, 2.64, 39.84], [-0.53, 8.55, 39.44], [-0.53, 4.21, 38.29], [-2.54, 3.26, 37.89], [-2.53, 7.0, 36.93], [-0.53, 3.87, 35.98], [-2.54, 2.93, 35.59], [-0.53, 5.45, 34.44], [-2.54, 4.5, 34.04], [-2.53, 8.24, 33.08], [-0.53, 5.08, 32.15], [-2.54, 4.0, 31.72], [-0.51, 6.91, 30.72], [-2.45, 5.78, 30.23], [-2.55, 9.36, 29.4], [-0.48, 6.23, 27.49], [-2.64, 5.38, 28.02], [1.48, 8.95, 45.35], [3.49, 8.01, 45.3], [1.48, 4.49, 44.46], [1.48, 8.24, 43.38], [3.49, 7.24, 43.17], [-2.54, 10.0, 41.98], [3.49, 8.92, 41.64], [1.48, 5.76, 40.79], [-2.54, 9.5, 39.84], [3.49, 8.55, 39.44], [3.49, 4.21, 38.29], [1.48, 3.26, 37.89], [1.48, 7.0, 36.93], [-2.54, 10.74, 35.98], [1.48, 2.93, 35.59], [3.49, 5.45, 34.44], [1.48, 4.5, 34.04], [1.48, 8.24, 33.08], [3.43, 5.06, 32.16], [1.47, 3.99, 31.75], [3.44, 6.78, 30.57], [1.38, 5.73, 30.23], [1.43, 9.38, 29.5], [3.61, 5.92, 28.51], [1.55, 5.11, 28.06]], "largest_force_eV_per_A": 0.06}, "notes_on_the_results": {"warnings": ["The slab of Sm₂O₂Te carries a field, by which its levels are put 0.12 eV higher at the interface than in its middle. The values are less sure for that.", "In the slab of Sm₂O₂Te, the elements' potentials have shifted from the bulk's by amounts that differ by 0.88 eV, and their mean places its edges.", "In the joined cell, through much of the slab of Sm₂O₂Te, some distances between neighbours have changed by about 0.3 Å beyond any strain, so it may no longer have the structure that is named."]}, "run_times": ["structure search with the learned potential PET-MAD and D3 (219 atoms): 738 s on 16 vCPUs (AMD EPYC).", "r²SCAN+rVV10 potentials and edges of a bulk crystal in our DFT code, 2 runs (5 to 12 atoms): 14 to 15 s each on 16 vCPUs (Intel Xeon).", "HSE06 band edges of a bulk crystal in our DFT code (12 atoms): 9 s on 16 vCPUs (AMD EPYC).", "HSE06 band edges of a bulk crystal in our DFT code (5 atoms): 119 s on 16 vCPUs (AMD EPYC).", "r²SCAN+rVV10 relaxation of a slab in our DFT code, 3 runs (75 to 219 atoms): 86 to 1,013 s each on 16 vCPUs (Intel Xeon).", "r²SCAN+rVV10 single point of a slab in our DFT code (219 atoms): 297 s on 60 vCPUs (Intel Xeon).", "r²SCAN+rVV10 single point of a slab in our DFT code, 2 runs (75 to 144 atoms): 69 to 73 s each on 16 vCPUs (AMD EPYC, Intel Xeon)."]}